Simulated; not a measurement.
{"series": "Pt clusters on monolayer MoTe₂", "what_changes": "the number of atoms", "about": "These values are gathered from the members' own records, and the series may have further members that aren't given here. A pair of members is compared in the methods that have both. The methods disagree on it if two put it in opposite orders, each by more than any stated margin, and it's otherwise too close to tell if one is within that margin. Signs are counted likewise. A percentage is null where the mean size is within the margin. Agreement between methods doesn't show that they're right.", "quantities": [{"quantity": "heaped less flat, for the whole cluster (positive if flat is lower), in eV", "methods_and_checks": ["Slab DFT in our DFT code, on the lowest flat and heaped clusters that a search with learned potentials and DFT found. Each semilocal method relaxed those, and any hybrid's or VASP's values are single points. A positive binding is a gain. One that breaks or much stretches a bond of the slab counts as reacted, and is used only where no other was found, or where most clusters react. A cluster is heaped if an atom sits on top of others, or stands over 1.2 Å above one and clearly further from the slab, so an upright one counts. Any other is called flat, and can be tilted, puckered or even three-dimensional. Either may be a saddle. This method missed our own marks against measurements. In r²SCAN+rVV10, dimers' binding on metals had a median error of 47% (0.09 eV; always guessing the measured median gives 34%), too strong in 6 of 14, with the right sign in 10 of 11 changes over 0.1 eV. Lone atoms' binding, nearly all on metals, had a median error of 26% (0.53 eV; always guessing the measured median gives 15%), too strong in 21 of 26, with the right sign in 48 of 62 changes over 0.1 eV. Whether the flat cluster of six is the lower gave the observed wetting in 50 of 59 pairs, and wrongly said 'wets' in 9 and 'does not wet' in 0, while guessing that metals alone are wetted gets 50. No nitride, silica or passivated face was among these. The search can miss a form's lowest cluster, and the slab, its mesh or a sheet's cell can be too small. A search of twice the effort from another seed, on 25 random pairs whose surface mostly stays intact, ended over 0.1 eV lower for 8 of 129 structures and as much higher for 1 (by at most 1.2 eV, or 11% of that one's binding against free atoms). It found 6 forms that the first hadn't, and missed 3. With a denser mesh (and a metal one layer thicker) or a wider sheet, the binding per atom of 12 clusters of four against free atoms moved by at most 0.09 eV (2%). Heaped less flat moved by at most 0.11 eV (10% of its mean size), but for one case whose new search missed the lowest heap, by 2.0 eV."], "members": [{"member": "2 atoms", "note": "Its own record lists doubts.", "r²SCAN+rVV10": 0.85, "PBEsol": 1.03, "rev-vdW-DF2": 0.73, "HSE06+D3(BJ)": 1.46}, {"member": "3 atoms", "note": "Its own record lists doubts.", "r²SCAN+rVV10": 0.05, "PBEsol": 0.2, "rev-vdW-DF2": 0.01}, {"member": "4 atoms", "note": "Its own record lists doubts.", "r²SCAN+rVV10": -0.88, "PBEsol": -0.7, "rev-vdW-DF2": -0.7, "HSE06+D3(BJ)": -0.93}, {"member": "5 atoms", "note": "Its own record lists doubts.", "r²SCAN+rVV10": -0.78, "PBEsol": -0.62, "rev-vdW-DF2": -0.7}, {"member": "6 atoms", "note": "Its flat form's atoms differ in height by 0.9 Å, so that form isn't a level layer. A reacted structure lies 2.5 eV lower in r²SCAN+rVV10. Its own record lists doubts.", "r²SCAN+rVV10": -0.59, "PBEsol": -0.51, "rev-vdW-DF2": -0.61, "HSE06+D3(BJ)": -0.25}], "agreement": {"margin": 0.05, "all methods": {"on_each_member's_sign": {"agree": 4, "disagree": 0, "too_close_to_tell": 1}, "on_each_pair's_order": {"agree": 9, "disagree": 0, "too_close_to_tell": 1}}, "PBEsol against r²SCAN+rVV10": {"on_each_member's_sign": {"agree": 4, "disagree": 0, "too_close_to_tell": 1}, "on_each_pair's_order": {"agree": 10, "disagree": 0}, "mean_difference": 0.15, "mean_absolute_difference_as_percent_of_the_mean_size": 23.8, "mean_absolute_difference_in_changes_between_members_as_percent_of_their_mean_size": 5.4}, "rev-vdW-DF2 against r²SCAN+rVV10": {"on_each_member's_sign": {"agree": 4, "disagree": 0, "too_close_to_tell": 1}, "on_each_pair's_order": {"agree": 9, "disagree": 0, "too_close_to_tell": 1}, "mean_difference": 0.016, "mean_absolute_difference_as_percent_of_the_mean_size": 14.0, "mean_absolute_difference_in_changes_between_members_as_percent_of_their_mean_size": 16.8}, "HSE06+D3(BJ) against r²SCAN+rVV10": {"on_each_member's_sign": {"agree": 3, "disagree": 0}, "on_each_pair's_order": {"agree": 3, "disagree": 0}, "mean_difference": 0.3, "mean_absolute_difference_as_percent_of_the_mean_size": 43.1, "mean_absolute_difference_in_changes_between_members_as_percent_of_their_mean_size": 38.2}}}, {"quantity": "binding of the last atom, against a lone adatom, in eV", "methods_and_checks": ["Slab DFT in our DFT code, on the lowest flat and heaped clusters that a search with learned potentials and DFT found. Each semilocal method relaxed those, and any hybrid's or VASP's values are single points. A positive binding is a gain. One that breaks or much stretches a bond of the slab counts as reacted, and is used only where no other was found, or where most clusters react. A cluster is heaped if an atom sits on top of others, or stands over 1.2 Å above one and clearly further from the slab, so an upright one counts. Any other is called flat, and can be tilted, puckered or even three-dimensional. Either may be a saddle. This method missed our own marks against measurements. In r²SCAN+rVV10, dimers' binding on metals had a median error of 47% (0.09 eV; always guessing the measured median gives 34%), too strong in 6 of 14, with the right sign in 10 of 11 changes over 0.1 eV. Lone atoms' binding, nearly all on metals, had a median error of 26% (0.53 eV; always guessing the measured median gives 15%), too strong in 21 of 26, with the right sign in 48 of 62 changes over 0.1 eV. Whether the flat cluster of six is the lower gave the observed wetting in 50 of 59 pairs, and wrongly said 'wets' in 9 and 'does not wet' in 0, while guessing that metals alone are wetted gets 50. No nitride, silica or passivated face was among these. The search can miss a form's lowest cluster, and the slab, its mesh or a sheet's cell can be too small. A search of twice the effort from another seed, on 25 random pairs whose surface mostly stays intact, ended over 0.1 eV lower for 8 of 129 structures and as much higher for 1 (by at most 1.2 eV, or 11% of that one's binding against free atoms). It found 6 forms that the first hadn't, and missed 3. With a denser mesh (and a metal one layer thicker) or a wider sheet, the binding per atom of 12 clusters of four against free atoms moved by at most 0.09 eV (2%). Heaped less flat moved by at most 0.11 eV (10% of its mean size), but for one case whose new search missed the lowest heap, by 2.0 eV."], "members": [{"member": "2 atoms", "note": "Its own record lists doubts.", "r²SCAN+rVV10": -0.04, "PBEsol": 0.0, "rev-vdW-DF2": -0.02, "HSE06+D3(BJ)": -0.04}, {"member": "3 atoms", "note": "Its own record lists doubts.", "r²SCAN+rVV10": 0.8, "PBEsol": 0.92, "rev-vdW-DF2": 0.89}, {"member": "4 atoms", "note": "Its own record lists doubts.", "r²SCAN+rVV10": 1.47, "PBEsol": 1.26, "rev-vdW-DF2": 1.34}, {"member": "5 atoms", "note": "Its own record lists doubts.", "r²SCAN+rVV10": 0.67, "PBEsol": 0.64, "rev-vdW-DF2": 0.7}, {"member": "6 atoms", "note": "Its flat form's atoms differ in height by 0.9 Å, so that form isn't a level layer. A reacted structure lies 2.5 eV lower in r²SCAN+rVV10. Its own record lists doubts.", "r²SCAN+rVV10": 0.71, "PBEsol": 0.75, "rev-vdW-DF2": 0.88}], "agreement": {"margin": 0.05, "all methods": {"on_each_member's_sign": {"agree": 4, "disagree": 0, "too_close_to_tell": 1}, "on_each_pair's_order": {"agree": 8, "disagree": 0, "too_close_to_tell": 2}}, "PBEsol against r²SCAN+rVV10": {"on_each_member's_sign": {"agree": 4, "disagree": 0, "too_close_to_tell": 1}, "on_each_pair's_order": {"agree": 9, "disagree": 0, "too_close_to_tell": 1}, "mean_difference": -0.008, "mean_absolute_difference_as_percent_of_the_mean_size": 11.9, "mean_absolute_difference_in_changes_between_members_as_percent_of_their_mean_size": 23.2}, "rev-vdW-DF2 against r²SCAN+rVV10": {"on_each_member's_sign": {"agree": 4, "disagree": 0, "too_close_to_tell": 1}, "on_each_pair's_order": {"agree": 8, "disagree": 0, "too_close_to_tell": 2}, "mean_difference": 0.036, "mean_absolute_difference_as_percent_of_the_mean_size": 11.9, "mean_absolute_difference_in_changes_between_members_as_percent_of_their_mean_size": 21.3}}}, {"quantity": "energy per atom over the bulk metal, in eV", "methods_and_checks": ["Slab DFT in our DFT code, on the lowest flat and heaped clusters that a search with learned potentials and DFT found. Each semilocal method relaxed those, and any hybrid's or VASP's values are single points. A positive binding is a gain. One that breaks or much stretches a bond of the slab counts as reacted, and is used only where no other was found, or where most clusters react. A cluster is heaped if an atom sits on top of others, or stands over 1.2 Å above one and clearly further from the slab, so an upright one counts. Any other is called flat, and can be tilted, puckered or even three-dimensional. Either may be a saddle. This method missed our own marks against measurements. In r²SCAN+rVV10, dimers' binding on metals had a median error of 47% (0.09 eV; always guessing the measured median gives 34%), too strong in 6 of 14, with the right sign in 10 of 11 changes over 0.1 eV. Lone atoms' binding, nearly all on metals, had a median error of 26% (0.53 eV; always guessing the measured median gives 15%), too strong in 21 of 26, with the right sign in 48 of 62 changes over 0.1 eV. Whether the flat cluster of six is the lower gave the observed wetting in 50 of 59 pairs, and wrongly said 'wets' in 9 and 'does not wet' in 0, while guessing that metals alone are wetted gets 50. No nitride, silica or passivated face was among these. The search can miss a form's lowest cluster, and the slab, its mesh or a sheet's cell can be too small. A search of twice the effort from another seed, on 25 random pairs whose surface mostly stays intact, ended over 0.1 eV lower for 8 of 129 structures and as much higher for 1 (by at most 1.2 eV, or 11% of that one's binding against free atoms). It found 6 forms that the first hadn't, and missed 3. With a denser mesh (and a metal one layer thicker) or a wider sheet, the binding per atom of 12 clusters of four against free atoms moved by at most 0.09 eV (2%). Heaped less flat moved by at most 0.11 eV (10% of its mean size), but for one case whose new search missed the lowest heap, by 2.0 eV."], "members": [{"member": "2 atoms", "note": "Its own record lists doubts.", "r²SCAN+rVV10": 2.51, "PBEsol": 2.42, "rev-vdW-DF2": 2.4}, {"member": "3 atoms", "note": "Its own record lists doubts.", "r²SCAN+rVV10": 2.24, "PBEsol": 2.11, "rev-vdW-DF2": 2.1}, {"member": "4 atoms", "note": "Its own record lists doubts.", "r²SCAN+rVV10": 1.94, "PBEsol": 1.87, "rev-vdW-DF2": 1.84}, {"member": "5 atoms", "note": "Its own record lists doubts.", "r²SCAN+rVV10": 1.92, "PBEsol": 1.85, "rev-vdW-DF2": 1.81}, {"member": "6 atoms", "note": "Its flat form's atoms differ in height by 0.9 Å, so that form isn't a level layer. A reacted structure lies 2.5 eV lower in r²SCAN+rVV10. Its own record lists doubts.", "r²SCAN+rVV10": 1.89, "PBEsol": 1.82, "rev-vdW-DF2": 1.76}], "agreement": {"margin": 0.04, "all methods": {"on_each_member's_sign": {"agree": 5, "disagree": 0}, "on_each_pair's_order": {"agree": 8, "disagree": 0, "too_close_to_tell": 2}}, "PBEsol against r²SCAN+rVV10": {"on_each_member's_sign": {"agree": 5, "disagree": 0}, "on_each_pair's_order": {"agree": 8, "disagree": 0, "too_close_to_tell": 2}, "mean_difference": -0.086, "mean_absolute_difference_as_percent_of_the_mean_size": 4.1, "mean_absolute_difference_in_changes_between_members_as_percent_of_their_mean_size": 9.0}, "rev-vdW-DF2 against r²SCAN+rVV10": {"on_each_member's_sign": {"agree": 5, "disagree": 0}, "on_each_pair's_order": {"agree": 8, "disagree": 0, "too_close_to_tell": 2}, "mean_difference": -0.118, "mean_absolute_difference_as_percent_of_the_mean_size": 5.6, "mean_absolute_difference_in_changes_between_members_as_percent_of_their_mean_size": 6.4}}}]}